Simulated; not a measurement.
{"formula": "TiTa3In2C2", "space_group": "P3m1", "property": "orbital make-up of the electronic states", "method": {"name": "r²SCAN, with Löwdin's projections of the states", "program": "our DFT code", "known_error": "In our tests on 61 crystals, our DFT code and VASP agreed within 0.05 eV on a centre and 1 point on a share nine times in ten, but another choice of orbitals often changes a share by 10 to 60% of itself, and typically moves a centre by 0.1 eV, or by 0.3 for an early metal's d and 0.7 for a metal's p."}, "notes": ["Our DFT code projects the states on free atoms' orbitals, made orthogonal by Löwdin's method, and our own script averages over energy, so counts and shares are approximate.", "A shell's centre is the mean energy of the middle 80% of its filled states, over all its element's atoms, and its marks are the means around their 10% and 90% points. Its count includes its share of the bonds, so a formally empty shell has one too.", "Energies are from the Fermi level, and states are counted down to −17 eV. A shell may have gaps between its marks, so its centre is a mean and needn't be a level. Weight in a distant band can pull a mark far out, and the centre too.", "Densities of states are of both spins, and are converged to about 5%, except beside narrow peaks and in dips. Those at the Fermi level are averaged over about 0.1 eV, so beside a steep edge they take in its tail.", "The rest of the states lies in shells that aren't named, such as most elements' outer s, or in no orbital, as between the atoms. Most metals' empty p shells aren't projected on, so their neighbours' counts and shares take in part of that weight.", "These states are calculated without spin–orbit coupling, which would split In 5p and Ta 5d."], "structure": {"cell": {"a": 3.132, "c": 14.441}, "sites": [["Ti", "1a", 0, 0, 0], ["Ta", "1a", 0, 0, 0.3339], ["Ta", "1b", "1/3", "2/3", 0.5022], ["Ta", "1b", "1/3", "2/3", 0.8372], ["In", "1a", 0, 0, 0.6696], ["In", "1b", "1/3", "2/3", 0.1654], ["C", "1c", "2/3", "1/3", 0.4177], ["C", "1c", "2/3", "1/3", 0.9233]], "relaxed_in": "r²SCAN", "starting_structure": "a guess, made by putting other elements into a structure that a learned potential had relaxed, and scaling its cell"}, "values": {"filled_shells": {"Ti 3d": {"electrons_per_atom": 2.8, "centre_eV": -2.64, "lower_mark_eV": -6.8, "upper_mark_eV": -0.5}, "Ta 5d": {"electrons_per_atom": 3.9, "centre_eV": -3.47, "lower_mark_eV": null, "upper_mark_eV": -0.8}, "In 5s": {"electrons_per_atom": 1.1, "centre_eV": -6.24, "lower_mark_eV": -9.4, "upper_mark_eV": -2.7}, "In 5p": {"electrons_per_atom": 2.3, "centre_eV": -3.69, "lower_mark_eV": -8.0, "upper_mark_eV": -1.4}, "C 2p": {"electrons_per_atom": 3.3, "centre_eV": -4.92, "lower_mark_eV": -6.8, "upper_mark_eV": -3.2}}, "states_at_the_fermi_level_per_eV_per_atom": 0.37, "mean_states_per_eV_per_atom_in_ranges_from_the_fermi_level": {"−1.5 to 0 eV": 0.34, "−0.3 to 0 eV": 0.33, "0 to 0.3 eV": 0.38, "0 to 1.5 eV": 0.57}, "shares_at_the_fermi_level_percent": {"Ta 5d": 62, "Ti 3d": 21, "In 5p": 9, "C 2p": 4, "the rest": 4}, "states_at_the_fermi_level_per_eV_per_atom_of_its_element": {"Ti 3d": 0.64, "Ta 5d": 0.61, "In 5s": 0.007, "In 5p": 0.13, "C 2p": 0.056}}, "ground_state": {"method": "r²SCAN", "program": "our DFT code", "energy_above_hull_meV_per_atom": 27, "magnetic_order": "none"}, "notes_on_the_results": {"notes": ["Part of Ta 5d lies far down, among the s bands, which pull its lower mark down to −8.5 eV, so that isn't given as a value.", "Within 1.5 eV of the Fermi level the density of states, per eV and atom and averaged over about 0.1 eV, is highest (0.86) at +1.35 eV. Within 1.5 eV of the Fermi level it is lowest (0.21) at −0.75 eV."]}, "run_times": {"this_property": ["Our DFT code, r²SCAN single point with density of states (8 atoms, 507 k-points, 2,880-point k-mesh for the density of states): 21 s on 16 vCPUs (AMD EPYC)."]}}